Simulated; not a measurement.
{"title": "Sn (adatom) + Si (top layer) → Sn (top layer) + Si (adatom), on Si(001)-2×1, strained by +3.0% in its plane", "sort": "incorporation of an adatom", "process": "epitaxy on Si from the vapour, or its doping, pretreatment or contamination", "equation": "Sn (adatom) + Si (top layer) → Sn (top layer) + Si (adatom)", "surface": "Si(001)-2×1, strained by +3.0% in its plane: rows of dimers, eight to a cell. It is clean.", "series": [{"series": "incorporation of an adatom, as the dopant changes (crystal: Si; face: (001)-2×1; cover: none; strain: strained by +3.0% in its plane)", "what_changes": "the dopant", "here": "Sn"}, {"series": "incorporation of an adatom, as the strain changes (dopant: Sn; crystal: Si; face: (001)-2×1; cover: none)", "what_changes": "the strain", "here": "strained by +3.0% in its plane"}], "method": {"slab": "The slab has 7 atomic layers, and was built, before its strain, at the bulk's r²SCAN+rVV10 lattice constants. Its lowest two layers are held, as is the underside's ending of H. The top's reconstruction and cover were chosen, and weren't tested against others. For this record DFT relaxed all but the 64 held atoms of the slab's 145 (SnSi₁₁₂H₃₂), in a periodic cell of 15.84 by 15.84 Å at 90° (2.51 nm²) that is 22.5 Å high.", "dft": "Plane-wave PAW DFT in our DFT code, with a cutoff of 510 eV (around which the plane waves fade out), the single k-point (0.25, 0.25), Gaussian smearing of 0.02 eV and a dipole correction. Structures were converged on r²SCAN+rVV10's own forces, to 0.03 eV/Å unless a doubt says otherwise, by our optimiser, in which a learned potential only chooses the next point. Each energy is then a single point with a search for lower electronic states, magnetic ones included. The values in HSE06-D3(BJ), rev-vdW-DF2 and RPBE are such single points on r²SCAN+rVV10's structures, and not those methods' own minima or saddles. RPBE has no dispersion term, so can put a state that dispersion binds, as it does a large adsorbed molecule, far too high.", "search": "Where a state's sites or forms were searched, that was done with the potential PET-MAD (PET-MAD-S 1.6, learned from r²SCAN without spin), with D3(BJ) added. DFT relaxed the lowest few, and its lowest is given, passing over any that were seen to have split or swapped atoms. A lower form may exist."}, "known_errors": ["This sort of energy hasn't been checked against measurements.", "On our structures, mostly of non-metals, VASP's single points repeated 133 of r²SCAN+rVV10's barriers to 0.008 eV on average (1% of their mean size), and 159 reaction energies to 0.012 eV (1%). A finer k-mesh moved such values by under 0.01 eV on average (under 1%), and by 0.17 eV at most.", "Energies are electronic ones, extrapolated to no smearing, with no zero-point, thermal or entropy terms and no spin–orbit coupling. They hold for this slab and coverage, and the slab's size wasn't varied for this case."], "doubts": ["Some of these results are doubtful; see the notes after them."], "values": [{"quantity": "incorporation energy"}], "notes": ["HSE06-D3(BJ)'s values are less sure, since the program warned of the state “Sn as an adatom” and the state “Sn in the top layer, and the Si atom that it displaced as an adatom nearby” (dispersion reference change)."], "states": {"about": "All of these are r²SCAN+rVV10's, unless a key names another method. An atom's number is its place in the cell, and a bonded neighbour is any atom within about 1.3 times the sum of the covalent radii, which at a saddle can be a mere contact. Bader's charges are left out where their basins were doubtful, and on a slab with covalent bonds between like atoms, where their signs can mislead. Löwdin's are on another scale, and are too positive by the electrons that their orbitals miss, as their mean shows. Atoms' moments are Hirshfeld's. A slab's gap and edges are those of the whole thin slab at its k-points, surface states and underside included, so they aren't the material's own. Those points omit Γ, so they can overstate even the slab's gap, and serve only to compare states. The dipole is the whole cell's, and is positive where its positive end is on top.", "each": [{"state": "Sn as an adatom", "formula": "SnSi₁₁₂H₃₂", "forms_relaxed_by_dft": 7, "bonded_neighbours_Å": {"Sn145": "Si11 2.69, Si7 2.70, Si23 2.80", "Si11": "Si12 2.34, Si27 2.40, Si23 2.43, Sn145 2.69"}, "loewdin_charges_e": {"Sn145": 0.23, "Si11": -0.03, "mean of all atoms": 0.04}, "gap_eV": {"r²SCAN+rVV10": 0.37, "HSE06-D3(BJ)": 0.66}, "band_edges_from_the_vacuum_eV": {"r²SCAN+rVV10": {"highest_filled": -4.98, "lowest_empty": -4.61}, "HSE06-D3(BJ)": {"highest_filled": -5.11, "lowest_empty": -4.45}}, "dipole_e_Å": -0.13, "positions_Å": "Si7 8.84 4.05 14.69; Si11 8.71 7.81 14.74; Si12 11.01 7.88 14.27; Si23 8.02 5.92 13.37; Si27 8.01 9.82 13.64; Sn145 7.42 5.87 16.10"}, {"state": "Sn in the top layer, and the Si atom that it displaced as an adatom nearby", "formula": "SnSi₁₁₂H₃₂", "forms_relaxed_by_dft": 8, "bonded_neighbours_Å": {"Si145": "Si14 2.37, Si10 2.38, Si26 2.42", "Sn11": "Si27 2.70, Si23 2.70, Si12 2.71"}, "loewdin_charges_e": {"Si145": -0.02, "Sn11": 0.05, "mean of all atoms": 0.04}, "moments_muB": {"cell": 0.0, "Si9": -0.54, "Si13": 0.52, "Si1": -0.25, "Si2": 0.25}, "gap_eV": {"r²SCAN+rVV10": 0.31, "HSE06-D3(BJ)": 0.62}, "band_edges_from_the_vacuum_eV": {"r²SCAN+rVV10": {"highest_filled": -5.06, "lowest_empty": -4.74}, "HSE06-D3(BJ)": {"highest_filled": -5.16, "lowest_empty": -4.54}}, "dipole_e_Å": -0.17, "positions_Å": "Si10 3.14 8.08 14.78; Sn11 8.47 7.94 15.46; Si12 10.99 7.91 14.45; Si14 3.10 11.67 14.80; Si23 7.99 5.99 13.65; Si26 3.93 9.89 13.36; Si27 7.97 9.85 13.63; Si145 4.36 9.89 15.73"}]}, "notes_on_the_results": {"doubts": ["As DFT relaxed the state “Sn as an adatom”, Si7–Sn145 formed, and Si10–Sn145 parted."]}, "run_times": ["relaxations with the learned potential PET-MAD and D3(BJ), 2 runs (145 atoms): 271 to 539 s each on 8 vCPUs (AMD EPYC).", "r²SCAN+rVV10 relaxation in our DFT code, with the learned potential PET-MAD choosing the steps, 18 runs (145 atoms): 75 to 2,893 s each on 16 vCPUs (AMD EPYC, Intel Xeon).", "r²SCAN+rVV10 single point in our DFT code, with a search for lower electronic states, 18 runs (145 atoms): 193 to 902 s each on 16 vCPUs (AMD EPYC, Intel Xeon).", "rev-vdW-DF2 single point in our DFT code, with a search for lower electronic states, 2 runs (145 atoms): 56 to 136 s each on 16 vCPUs (AMD EPYC).", "RPBE single point in our DFT code, with a search for lower electronic states, 2 runs (145 atoms): 154 to 217 s each on 16 vCPUs (AMD EPYC, Intel Xeon).", "HSE06-D3(BJ) single point in our DFT code, with a search for lower electronic states (145 atoms): 1,907 s on 16 vCPUs (Intel Xeon).", "HSE06-D3(BJ) single point in our DFT code, with a search for lower electronic states (145 atoms): 27 s on one H100."]}